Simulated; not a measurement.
{"material": "I4/mmm SrO₂(001) on R-3m NaInSe₂(10-14)", "family": "junctions of semiconductors and insulators", "design": {"substrate": "NaInSe2", "film": "SrO2", "fit": 1}, "method": "One abrupt interface between two stoichiometric slabs in vacuum, at 0 K, with the film strained to the substrate. Indices are on the axes of each space group's standard setting. Each crystal was relaxed beforehand in r²SCAN+rVV10 in VASP. The learned potential PET-MAD ranked its faces and endings, and with D3 chose the arrangement, and but for magnetic metals and some other magnets set the film's thinning and inner displacements and each slab's far face, which DFT holds as they are. r²SCAN+rVV10 in our DFT code (PAW, 480 eV, dipole correction) relaxed up to 6 Å on each side of the interface, and the same atoms of each slab alone, for up to three pairs of endings. The values are those of the pair with the highest work of separation less the cost of its two cuts, which is the potential's less what the bare slabs gain in DFT. Band edges are those of the unstrained bulk crystals in HSE06, plus any spin–orbit shift from r²SCAN in VASP, lined up by the atoms' potentials in each slab's middle, and followed to the interface along any field there.", "check_against_measurements": {"summary": "The valence offsets were compared with published measurements on 103 pairs, whatever face was measured, and the conduction offsets on 40, many of them derived from measured gaps. They were 0.91 and 0.93 eV off (root mean square). Half of the valence offsets were within 0.38 eV, but 19 missed by over 1 eV, and the worst by 3.9 eV. Sorted afterwards, those with a face that is said to be made neutral by a partly filled plane, or with a warning of a field, did no better than predicting no change, and those with a gap of over 6 eV were about 1.2 eV off. The work and the dipole are unchecked. About a fifth of the library was added after this comparison: most of its magnets, ordered alloys and semimetals, every crystal of over 24 atoms, and those with Pr, Nd or a noble gas.", "properties": {"valence offset": {"bar": "missed, with a mean error in a change of 0.92 eV, against a bar of 0.35 and 1.76 for predicting no change", "least_change_taken_as_resolved": "0.95 eV"}, "conduction offset": {"bar": "missed, with a mean error in a change of 0.70 eV, against a bar of 0.35 and 1.42 for predicting no change", "least_change_taken_as_resolved": "0.95 eV"}}}, "known_limit": "Our DFT code often warns that a k-mesh, which is shifted off Γ, lacks the crystal's symmetry. For 107 bulk crystals with that warning, the HSE06 gaps were within 0.1 eV of VASP's. Its effect on the slabs is untested.", "warnings": ["Nothing tests how far the two crystals would react in time, or whether this interface could be grown. Other faces, endings or oxygen contents can give very different values."], "substrate": {"formula": "NaInSe2", "space_group": "R-3m", "lattice_lengths_A": [3.979, 3.979, 20.692], "face": "(10-14)", "cells_in_the_ending": 1, "outer_planes_before_relaxing": "NaInSe₂, NaInSe₂ at 3.0 Å", "on_the_relaxed_bare_face": "each element's outermost atom lies at a depth of 0.0 Å for Se, 0.2 Å for Na and 0.5 Å for In", "hse06_gap_eV": 1.78, "r2scan_rvv10_gap_without_spin_orbit_coupling_eV": 1.46, "spin_orbit_coupling_included": true, "bare_ionisation_energy_eV": 5.6, "bare_electron_affinity_eV": 3.82}, "film": {"formula": "SrO2", "space_group": "I4/mmm", "lattice_lengths_A": [3.532, 3.532, 6.64], "face": "(001)", "cells_in_the_ending": 1, "outer_planes_before_relaxing": "O, Sr at 0.7 Å, O at 1.5 Å", "on_the_relaxed_bare_face": "each element's outermost atom lies at a depth of 0.0 Å for O and 0.8 Å for Sr", "note": "The lattice lengths are the unstrained crystal's, and the bare levels the strained film's.", "hse06_gap_eV": 4.7, "r2scan_rvv10_gap_without_spin_orbit_coupling_eV": 3.46, "spin_orbit_coupling_included": true, "bare_ionisation_energy_eV": 5.98, "bare_electron_affinity_eV": 1.28}, "fit": "5 cells of SrO₂(001) on 2 of NaInSe₂(10-14), with [2-10] along [1-210], in 66.0 Å² and 154 atoms; the film is strained by +5.0% and +0.8% in the plane and −1.2% along its normal", "values": {"valence_offset_eV": -0.54, "conduction_offset_eV": 2.38, "work_of_separation_J_per_m2": 0.39, "shortest_distance_across_A": 2.32, "interface_dipole_eV": -0.16, "alignment": "straddling (type I), with the lower conduction edge in NaInSe₂ and the higher valence edge in NaInSe₂"}, "standard_errors": {}, "definitions": {"valence_offset_eV": "The film's valence edge less the substrate's.", "conduction_offset_eV": "The film's conduction edge less the substrate's.", "work_of_separation_J_per_m2": "The energy to part the interface into two relaxed slabs, with the film still strained.", "shortest_distance_across_A": "The shortest distance between an atom of the substrate and one of the film.", "interface_dipole_eV": "How far joining raises the film's levels against the substrate's, from where a common vacuum level puts them."}, "search": ["the learned potential PET-MAD, with D3's dispersion, relaxed 32 placings, and has a work of separation of 0.40 J/m² for this one", "NaInSe₂ ends, before relaxing and in one cell of its face, in NaInSe₂, NaInSe₂ at 3.0 Å", "SrO₂ ends, before relaxing and in one cell of its face, in O, Sr at 0.7 Å, O at 1.5 Å"], "other_endings": [], "bonding": "shortest distance across 2.32 Å (O–Na, the film's atom first); contacts within 1.17 times their covalent radii and 0.7 Å of both atoms' shortest: O–Na 1.5 per nm² at 2.32 Å, Sr–Se 3.0 per nm² at 3.33–3.57 Å, Sr–Na 1.5 per nm² at 3.82 Å", "structure": {"cell_A": [[7.959, 0.0, 0.0], [0.0, 8.288, 0.0], [0.0, 0.0, 56.0]], "symbols": "Se Na In Se Se Na In Se Se Na In Se Se Na In Se Se Na In Se Se Na In Se Se Na In Se Se Na In Se Se Na In Se Se Na In Se Se Na In Se Se Na In Se Se Na In Se Se Na In Se Se Na In Se Se Na In Se O Sr O O Sr O O Sr O O Sr O O Sr O O Sr O O Sr O O Sr O O Sr O O Sr O O Sr O O Sr O O Sr O O Sr O O Sr O O Sr O O Sr O O Sr O O Sr O O Sr O O Sr O O Sr O O Sr O O Sr O O Sr O O Sr O O Sr O O Sr O O Sr O O Sr O", "substrate_atoms": 64, "positions_from_the_learned_potential_A": [[0.01, 5.41, 7.5], [2.0, 3.14, 7.72], [1.99, 7.16, 8.0], [3.98, 0.83, 7.83], [1.99, 7.31, 10.65], [0.0, 5.08, 10.54], [0.0, 0.97, 10.59], [1.99, 2.87, 10.7], [0.0, 0.95, 13.38], [1.99, 7.02, 13.48], [1.99, 2.88, 13.48], [3.98, 4.8, 13.58], [1.99, 2.87, 16.25], [0.0, 0.64, 16.35], [0.0, 4.79, 16.35], [1.99, 6.71, 16.45], [0.0, 4.78, 19.12], [1.99, 2.56, 19.22], [1.99, 6.7, 19.22], [3.98, 0.34, 19.32], [1.99, 6.69, 21.99], [0.0, 4.47, 22.09], [0.0, 0.32, 22.09], [1.99, 2.25, 22.19], [7.95, 0.34, 24.87], [2.01, 6.43, 25.01], [2.0, 2.21, 24.97], [3.98, 4.19, 24.91], [1.96, 2.33, 27.72], [7.93, 0.07, 27.81], [0.04, 4.31, 27.53], [2.06, 6.01, 28.08], [3.99, 5.41, 7.5], [5.97, 3.14, 7.72], [5.97, 7.16, 8.0], [7.96, 0.83, 7.83], [5.97, 7.31, 10.65], [3.98, 5.08, 10.54], [3.98, 0.97, 10.59], [5.97, 2.87, 10.7], [3.98, 0.95, 13.38], [5.97, 7.02, 13.48], [5.97, 2.88, 13.48], [7.96, 4.8, 13.58], [5.97, 2.87, 16.25], [3.98, 0.64, 16.35], [3.98, 4.79, 16.35], [5.97, 6.71, 16.45], [3.98, 4.78, 19.12], [5.97, 2.56, 19.22], [5.97, 6.7, 19.22], [7.96, 0.34, 19.32], [5.97, 6.69, 21.99], [3.98, 4.47, 22.09], [3.98, 0.32, 22.09], [5.97, 2.25, 22.19], [3.98, 0.34, 24.9], [5.97, 6.43, 25.0], [5.96, 2.24, 24.96], [0.01, 4.19, 24.91], [5.94, 2.42, 27.75], [3.91, 0.07, 28.16], [4.05, 4.35, 27.54], [6.05, 6.14, 27.99], [2.68, 5.81, 48.5], [3.48, 0.02, 47.7], [2.69, 5.83, 46.99], [3.47, 0.03, 45.2], [4.27, 2.52, 44.45], [3.49, 0.04, 43.71], [4.29, 2.52, 41.93], [3.49, 0.04, 41.18], [4.29, 2.52, 40.43], [3.49, 0.04, 38.65], [4.29, 2.52, 37.9], [3.49, 0.04, 37.15], [4.29, 2.52, 35.37], [3.44, 8.18, 34.62], [4.17, 2.21, 33.92], [3.46, 8.11, 31.95], [4.26, 2.4, 31.39], [3.51, 0.12, 30.48], [4.27, 2.5, 48.5], [5.07, 4.99, 47.7], [4.28, 2.52, 46.99], [5.06, 5.0, 45.2], [5.86, 7.49, 44.45], [5.08, 5.01, 43.71], [5.88, 7.49, 41.93], [5.08, 5.01, 41.18], [5.88, 7.49, 40.43], [5.08, 5.01, 38.65], [5.88, 7.5, 37.9], [5.08, 5.01, 37.15], [5.88, 7.49, 35.37], [5.03, 4.9, 34.64], [5.76, 7.24, 33.9], [4.94, 4.72, 32.16], [5.87, 7.33, 31.34], [5.04, 4.91, 30.67], [7.45, 4.16, 48.5], [0.29, 6.65, 47.7], [7.46, 4.18, 46.99], [0.29, 6.66, 45.2], [1.09, 0.86, 44.45], [0.31, 6.67, 43.71], [1.1, 0.86, 41.93], [0.31, 6.67, 41.18], [1.1, 0.86, 40.43], [0.31, 6.67, 38.65], [1.1, 0.86, 37.9], [0.31, 6.67, 37.15], [1.1, 0.86, 35.37], [0.26, 6.55, 34.63], [1.02, 0.59, 33.9], [0.13, 6.31, 32.14], [1.11, 0.85, 31.4], [0.35, 6.79, 30.73], [1.08, 0.84, 48.5], [1.89, 3.33, 47.7], [1.1, 0.86, 46.99], [1.88, 3.34, 45.2], [2.68, 5.83, 44.45], [1.9, 3.35, 43.71], [2.69, 5.84, 41.93], [1.9, 3.35, 41.18], [2.69, 5.84, 40.43], [1.9, 3.35, 38.65], [2.69, 5.84, 37.9], [1.9, 3.35, 37.15], [2.69, 5.84, 35.37], [1.86, 3.25, 34.65], [2.6, 5.64, 33.9], [1.86, 3.21, 32.16], [2.58, 5.68, 31.34], [1.79, 3.27, 30.66], [5.86, 7.47, 48.5], [6.66, 1.68, 47.7], [5.87, 7.49, 46.99], [6.65, 1.69, 45.2], [7.46, 4.17, 44.45], [6.67, 1.69, 43.71], [7.47, 4.18, 41.93], [6.67, 1.69, 41.18], [7.47, 4.18, 40.43], [6.67, 1.69, 38.65], [7.47, 4.18, 37.9], [6.67, 1.69, 37.15], [7.47, 4.18, 35.37], [6.62, 1.55, 34.64], [7.35, 3.88, 33.92], [6.67, 1.48, 32.11], [7.36, 3.98, 31.45], [6.64, 1.57, 30.61]], "relaxed_positions_A": [[0.01, 5.41, 7.5], [2.0, 3.14, 7.72], [1.99, 7.16, 8.0], [3.98, 0.83, 7.83], [1.99, 7.31, 10.65], [0.0, 5.08, 10.54], [0.0, 0.97, 10.59], [1.99, 2.87, 10.7], [0.0, 0.95, 13.38], [1.99, 7.02, 13.48], [1.99, 2.88, 13.48], [3.98, 4.8, 13.58], [1.99, 2.87, 16.25], [0.0, 0.64, 16.35], [0.0, 4.79, 16.35], [1.99, 6.71, 16.45], [0.0, 4.78, 19.12], [1.99, 2.56, 19.22], [1.99, 6.7, 19.22], [3.98, 0.34, 19.32], [1.99, 6.69, 21.99], [0.0, 4.47, 22.09], [0.0, 0.32, 22.09], [1.99, 2.25, 22.19], [7.96, 0.33, 24.89], [2.01, 6.42, 25.03], [2.0, 2.21, 24.97], [3.99, 4.19, 24.94], [1.97, 2.32, 27.73], [7.92, 0.06, 27.88], [0.05, 4.29, 27.55], [2.05, 6.01, 28.07], [3.99, 5.41, 7.5], [5.97, 3.14, 7.72], [5.97, 7.16, 8.0], [7.96, 0.83, 7.83], [5.97, 7.31, 10.65], [3.98, 5.08, 10.54], [3.98, 0.97, 10.59], [5.97, 2.87, 10.7], [3.98, 0.95, 13.38], [5.97, 7.02, 13.48], [5.97, 2.88, 13.48], [7.96, 4.8, 13.58], [5.97, 2.87, 16.25], [3.98, 0.64, 16.35], [3.98, 4.79, 16.35], [5.97, 6.71, 16.45], [3.98, 4.78, 19.12], [5.97, 2.56, 19.22], [5.97, 6.7, 19.22], [7.96, 0.34, 19.32], [5.97, 6.69, 21.99], [3.98, 4.47, 22.09], [3.98, 0.32, 22.09], [5.97, 2.25, 22.19], [3.99, 0.33, 24.91], [5.97, 6.42, 25.02], [5.96, 2.23, 24.96], [0.01, 4.18, 24.92], [5.95, 2.39, 27.76], [3.91, 0.06, 28.2], [4.05, 4.32, 27.59], [6.05, 6.1, 28.01], [2.67, 5.82, 48.47], [3.47, 0.02, 47.67], [2.68, 5.84, 46.96], [3.46, 0.03, 45.17], [4.27, 2.52, 44.42], [3.48, 0.04, 43.68], [4.28, 2.53, 41.9], [3.48, 0.04, 41.15], [4.28, 2.53, 40.4], [3.48, 0.04, 38.62], [4.28, 2.53, 37.87], [3.48, 0.04, 37.12], [4.28, 2.53, 35.34], [3.43, 8.17, 34.6], [4.15, 2.17, 33.9], [3.45, 8.11, 31.96], [4.25, 2.4, 31.4], [3.51, 0.11, 30.49], [4.26, 2.5, 48.47], [5.06, 5.0, 47.67], [4.27, 2.52, 46.96], [5.06, 5.01, 45.17], [5.86, 7.5, 44.42], [5.08, 5.01, 43.68], [5.87, 7.5, 41.9], [5.08, 5.01, 41.15], [5.87, 7.5, 40.4], [5.08, 5.01, 38.62], [5.87, 7.5, 37.87], [5.08, 5.01, 37.12], [5.87, 7.5, 35.34], [5.03, 4.89, 34.61], [5.75, 7.22, 33.89], [4.93, 4.7, 32.15], [5.87, 7.34, 31.35], [5.03, 4.91, 30.67], [7.45, 4.16, 48.47], [0.29, 6.65, 47.67], [7.46, 4.18, 46.96], [0.28, 6.67, 45.17], [1.08, 0.86, 44.42], [0.3, 6.67, 43.68], [1.1, 0.87, 41.9], [0.3, 6.67, 41.15], [1.1, 0.87, 40.4], [0.3, 6.67, 38.62], [1.1, 0.87, 37.87], [0.3, 6.67, 37.12], [1.1, 0.87, 35.34], [0.25, 6.54, 34.61], [1.02, 0.56, 33.89], [0.11, 6.28, 32.12], [1.11, 0.86, 31.42], [0.36, 6.83, 30.74], [1.08, 0.85, 48.47], [1.88, 3.34, 47.67], [1.09, 0.87, 46.96], [1.87, 3.35, 45.17], [2.67, 5.84, 44.42], [1.89, 3.36, 43.68], [2.69, 5.84, 41.9], [1.89, 3.36, 41.15], [2.69, 5.84, 40.4], [1.89, 3.36, 38.62], [2.69, 5.84, 37.87], [1.89, 3.36, 37.12], [2.69, 5.84, 35.34], [1.86, 3.26, 34.62], [2.59, 5.64, 33.88], [1.83, 3.23, 32.16], [2.58, 5.69, 31.34], [1.81, 3.26, 30.66], [5.85, 7.48, 48.47], [6.66, 1.68, 47.67], [5.87, 7.5, 46.96], [6.65, 1.69, 45.17], [7.45, 4.18, 44.42], [6.67, 1.7, 43.68], [7.46, 4.19, 41.9], [6.67, 1.7, 41.15], [7.46, 4.18, 40.4], [6.67, 1.7, 38.62], [7.46, 4.19, 37.87], [6.67, 1.7, 37.12], [7.46, 4.19, 35.34], [6.61, 1.55, 34.61], [7.34, 3.86, 33.9], [6.66, 1.47, 32.11], [7.35, 3.97, 31.44], [6.63, 1.56, 30.62]], "largest_force_eV_per_A": 0.071}, "notes_on_the_results": {"warnings": ["In the slab of SrO₂, the elements' potentials have shifted from the bulk's by amounts that differ by 0.27 eV, and their mean places its edges."]}, "run_times": ["structure search with the learned potential PET-MAD and D3 (154 atoms): 331 s on 16 vCPUs (AMD EPYC).", "r²SCAN+rVV10 potentials and edges of a bulk crystal in our DFT code, 2 runs (3 to 4 atoms): 7 to 10 s each on 16 vCPUs (AMD EPYC, Intel Xeon).", "HSE06 band edges of a bulk crystal in our DFT code, 2 runs (3 to 4 atoms): 7 to 8 s each on 16 vCPUs (AMD EPYC, Intel Xeon).", "r²SCAN+rVV10 relaxation of a slab in our DFT code, 3 runs (64 to 154 atoms): 78 to 469 s each on 16 vCPUs (AMD EPYC, Intel Xeon).", "r²SCAN+rVV10 single point of a slab in our DFT code, 3 runs (64 to 154 atoms): 59 to 401 s each on 16 vCPUs (AMD EPYC, Intel Xeon)."]}